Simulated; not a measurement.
{"property": "segregation of a dopant, solute or vacancy to a planar fault", "host": "GaP", "host_structure": "zinc-blende", "fault": "coherent twin boundary on (1 1 1)", "guest": "interstitial Cu, at a charge of +1", "series": ["Interstitials at the coherent twin boundary on (1 1 1) in zinc-blende GaP"], "definition": "A segregation energy is that of the cell with the guest at a site, less that with it at the reference, 9.1 Å from the fault's middle. A negative one means that the fault binds the guest. The twin is a rotated one, which keeps the crystal's polarity. The cell has a uniform background of opposite charge, and no free carriers. The record is for this charge alone, which needn't be the stable one. The fault is polar: in r²SCAN an electron's potential energy steps by −0.003 eV across it, as the height rises towards the cation face. So a positive guest lies 0.003 eV higher anywhere above the fault, until free carriers screen the step. Its energies are shifted to count from the crystal on the other side, with the repeated cell's own field taken out. Every method takes r²SCAN's step, so they agree more than they otherwise would. ", "method": "r²SCAN in VASP 6.6.1, with plane waves and PAW, in a fixed periodic cell of 288 sites, in which the faults lie 19 Å apart and the guest 13.4 Å from its images. The learned potential PET-MAD, which knows no charge, relaxed 32 starts, in the empty spheres and bonds near the fault and far from it. r²SCAN relaxed every atom from 20 starts, among them the potential's lowest forms, shaken and without symmetry. It took the PAW files P, Ga and Cu, and our own optimiser moved the atoms. Any Bader charges are critic2's, on VASP's grid, and any moments are within the PAW spheres. The plane waves had a cutoff of 370 eV, with Gaussian smearing of 0.01 eV, and energies are taken to zero width. The k-mesh was 2×2×1, shifted off Γ. Each final structure was run with and without spin, unless it had closed shells and a gap of over 0.4 eV, and the lower state kept. HSE06 and PBEsol repeated the main sites as single points on r²SCAN's structures, at 370 and 370 eV. The structures were scaled by 1.001 for PBEsol, which brings the pure host to that functional's own volume. HSE06 began from r²SCAN's spin, at the one k-point (¼, ¼, ¼) and with a coarser grid for the orbitals, and its energies add r²SCAN's change from those to its own mesh and grid. There is no spin–orbit coupling, and no vibration or temperature. Neighbours are listed out to 2.89 Å, or to 1.22 times the nearest one's distance if that is more. The clean fault's and the perfect crystal's values are from smaller cells, with their own meshes and cutoffs. VASP's warning BRMIX is harmless where it comes from starting a charged cell with neutral atoms' densities.", "known_errors": "No segregation energy has been checked against a measurement. Wider or longer cells moved ten guests' energies by 0.003 eV (3%) on average, and at most by 0.019. A search with about three times the starts, and harder shakes, changed one of 32 cases drawn at random by over 0.01 eV: an interstitial H, by 0.08. None of those guests had a lone pair. Any checks and tests that are quoted were made in another program, our DFT code, on like cells. On 33 cases in semiconductors, the two programs' segregation energies differed on average by 0.005 eV (2%) in r²SCAN and 0.004 (2%) in HSE06, and at most by 0.04 of 1.5 eV.", "segregation_energy_on_the_lowest_site_found_in_the_fault's_own_layers_eV": {"r2SCAN": -0.017, "HSE06": -0.014, "PBEsol": -0.019}, "agreement": "The methods agree on the sign. They span 0.005, or 30% of their mean size.", "sites": [{"height_ang": 0.02, "segregation_energy_eV": {"r2SCAN": 0.158}, "r2SCAN": {"neighbours_ang": "1 P at 2.268, 2 P at 2.311, 1 Ga at 2.375, 2 Ga at 2.448", "bader_charge_e": 0.2, "gap_on_a_mesh_that_misses_the_band_edges_eV": 1.63}}, {"height_ang": 1.23, "segregation_energy_eV": {"r2SCAN": 0.058}, "r2SCAN": {"neighbours_ang": "3 P at 2.287, 3 Ga at 2.488", "bader_charge_e": 0.2, "gap_on_a_mesh_that_misses_the_band_edges_eV": 1.56}}, {"height_ang": 2.75, "segregation_energy_eV": {"r2SCAN": 0.464}, "r2SCAN": {"neighbours_ang": "2 Ga at 2.474, 1 Ga at 2.504, 1 Ga at 2.514, 1 P at 2.683, 2 P at 2.721, 2 P at 2.744, 1 P at 2.787", "bader_charge_e": 0.4, "gap_on_a_mesh_that_misses_the_band_edges_eV": 1.61}}, {"height_ang": -2.77, "segregation_energy_eV": {"r2SCAN": -0.017, "HSE06": -0.014, "PBEsol": -0.019}, "r2SCAN": {"neighbours_ang": "1 P at 2.389, 3 P at 2.399, 1 Ga at 2.785, 4 Ga at 2.798, 1 Ga at 2.812", "bader_charge_e": 0.3, "gap_on_a_mesh_that_misses_the_band_edges_eV": 1.68}}, {"height_ang": 3.56, "segregation_energy_eV": {"r2SCAN": -0.013}, "r2SCAN": {"neighbours_ang": "3 P at 2.396, 1 P at 2.400, 3 Ga at 2.794, 3 Ga at 2.799", "bader_charge_e": 0.3, "gap_on_a_mesh_that_misses_the_band_edges_eV": 1.69}}, {"height_ang": -3.59, "segregation_energy_eV": {"r2SCAN": 0.471}, "r2SCAN": {"neighbours_ang": "1 Ga at 2.463, 1 Ga at 2.481, 1 Ga at 2.510, 1 Ga at 2.518, 1 P at 2.674, 2 P at 2.719, 2 P at 2.746, 1 P at 2.793", "bader_charge_e": 0.4, "gap_on_a_mesh_that_misses_the_band_edges_eV": 1.56}}, {"height_ang": -5.93, "segregation_energy_eV": {"r2SCAN": 0.001}, "r2SCAN": {"neighbours_ang": "3 P at 2.395, 1 P at 2.402, 2 Ga at 2.792, 2 Ga at 2.797, 2 Ga at 2.803", "bader_charge_e": 0.3, "gap_on_a_mesh_that_misses_the_band_edges_eV": 1.7}}, {"height_ang": 9.06, "segregation_energy_eV": {"r2SCAN": 0.488}, "r2SCAN": {"neighbours_ang": "1 Ga at 2.465, 1 Ga at 2.492, 1 Ga at 2.499, 1 Ga at 2.510, 1 P at 2.697, 1 P at 2.706, 1 P at 2.715, 1 P at 2.749, 1 P at 2.761, 1 P at 2.770", "bader_charge_e": 0.4, "gap_on_a_mesh_that_misses_the_band_edges_eV": 1.58}}, {"height_ang": -9.09, "role": "the reference", "stands_at_eV": 0.0, "r2SCAN": {"neighbours_ang": "3 P at 2.393, 1 P at 2.409, 3 Ga at 2.787, 3 Ga at 2.807", "bader_charge_e": 0.3, "gap_on_a_mesh_that_misses_the_band_edges_eV": 1.7}}], "clean_fault_r2SCAN": {"energy_mJ_per_m2": 20.4, "expansion_along_the_normal_ang": 0.013, "volume_for_each_site_ang3": 20.43}, "perfect_crystal_r2SCAN": {"space_group": "F-43m (216)", "unstrained_cell_to_which_the_indices_refer": {"a_ang": 5.466, "b_ang": 5.466, "c_ang": 5.466, "alpha": 90.0, "beta": 90.0, "gamma": 90.0}, "bulk_modulus_at_fixed_shape_and_sites_GPa": 91, "unstrained_gap_on_its_own_denser_mesh_eV": 1.9}, "structures_r2SCAN": {"about": "The atoms are those nearest the guest, in Å from it, with z along the fault's normal.", "cell_ang": [[11.596, -6.695, 0.0], [0.0, 13.39, 0.0], [0.0, 0.0, 37.899]], "at_a_height_of_-2.77_ang": ["Cu 0.000 0.000 0.000", "P 0.001 -2.250 0.802", "P 0.000 0.012 -2.397", "P -1.954 1.141 0.801", "P 1.955 1.141 0.800", "Ga 0.000 -2.271 -1.612", "Ga -1.975 -1.129 1.629", "Ga 1.976 -1.129 1.627", "Ga -1.976 1.153 -1.612", "Ga 1.976 1.153 -1.613", "Ga 0.000 2.293 1.628"], "at_the_reference": ["Cu 0.000 0.000 0.000", "P -0.013 2.252 0.806", "P -0.014 -0.010 -2.394", "P 1.945 -1.140 0.806", "P -1.966 -1.137 0.803", "Ga -0.013 2.273 -1.610", "Ga 1.963 -1.151 -1.610", "Ga 1.963 1.131 1.627", "Ga -1.989 -1.151 -1.610", "Ga -1.987 1.132 1.626", "Ga -0.011 -2.290 1.625"]}, "run_times": ["r²SCAN relaxation of the perfect crystal, in VASP (2 atoms): 101 s on 16 vCPUs (AMD EPYC).", "r²SCAN relaxation of a fault, with single points of it and of the perfect crystal, in VASP, 2 runs (24 to 44 atoms): 534 to 1,458 s each on 32 vCPUs (AMD EPYC).", "a search of a guest's sites and forms on the learned potential PET-MAD (288 atoms): 299 s on 16 vCPUs (AMD EPYC).", "r²SCAN runs of the wide cell without a guest, in VASP, 2 runs (288 atoms): 1,235 to 5,786 s each on 32 vCPUs (AMD EPYC).", "r²SCAN relaxation and single point of a guest at one site, in VASP, 20 runs (289 atoms): 5,145 to 19,702 s each on 32 vCPUs (AMD EPYC, Intel Xeon).", "HSE06 single points on r²SCAN's structures, in VASP, 2 runs (289 atoms): 9,388 to 9,775 s each on 32 vCPUs (AMD EPYC).", "PBEsol search for the perfect crystal's volume, in VASP (2 atoms): 11 s on 16 vCPUs (AMD EPYC).", "PBEsol single points on r²SCAN's structures, in VASP, 2 runs (289 atoms): 1,924 to 2,492 s each on 32 vCPUs (AMD EPYC)."]}